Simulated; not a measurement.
{"property": "nucleation of a metal on a surface: a small cluster, flat against heaped", "metal": "W", "atoms": 5, "substrate": "Pt(111)", "series": ["W clusters on Pt(111), by the number of atoms", "Clusters of 5 atoms on Pt(111), by the metal", "Clusters of 5 W atoms, by the substrate"], "slab": "The slab was cut from the bulk crystal, and its lowest 32 atoms are held. Its cell has 64 atoms.", "method": "Plane-wave PAW DFT, with a dipole correction, a 3×3 k-mesh and 0.15 eV of Gaussian smearing, from which the energies are extrapolated to none. r²SCAN+rVV10 (cutoff 570 eV) chose the structures. RPBE (420 eV) and PBEsol (420 eV) relaxed those again wherever they give a value, with no wider search. Each of these has its own lattice constant. In the DFT code each final energy had a search for lower electronic states with collinear spins, which doesn't try every magnetic order. There is no spin–orbit, zero-point or thermal term, and no vibrations were calculated. The free atom is in each method's lowest state, which needn't be the real atom's.", "search": "The learned potentials PET-MAD-S v1.6.0 and PET-OMat-S v1.0.0 (with D3) relaxed 200 random, grown and altered starts, and any that split or came within 4.3 Å of its periodic image was dropped. r²SCAN+rVV10 at 450 eV on a 2×2 k-mesh shifted off Γ began to relax 10 of their low structures, and went on with 7, of which 5 had the full settings. A potential also chose some of the relaxations' steps, but every structure here ends on DFT's own forces (at most 0.06 eV/Å, or 0.08 in the other relaxed methods).", "definitions": "A cluster is heaped if an atom sits on top of others, or stands over 1.2 Å above one and clearly further from the slab, so an upright one counts. Any other is called flat, and can be tilted, puckered or even three-dimensional. Either may be a saddle. One under which a bond of the slab has parted counts apart, as reacted. Reactions, alloying and defects weren't searched for. But for their difference, the energies are of the lower of flat and heaped, and a positive binding is a gain.", "known_errors": "This method missed our own marks against measurements. In r²SCAN+rVV10, dimers' binding on metals had a median error of 47% (0.09 eV; always guessing the measured median gives 34%), too strong in 6 of 14, with the right sign in 10 of 11 changes over 0.1 eV. Lone atoms' binding, nearly all on metals, had a median error of 26% (0.53 eV; always guessing the measured median gives 15%), too strong in 21 of 26, with the right sign in 48 of 62 changes over 0.1 eV. Whether the flat cluster of six is the lower gave the observed wetting in 50 of 59 pairs, and wrongly said 'wets' in 9 and 'does not wet' in 0, while guessing that metals alone are wetted gets 50. No nitride, silica or passivated face was among these. A search of twice the effort from another seed, on 25 random pairs of this sort, ended over 0.1 eV lower for 8 of 129 structures and as much higher for 1 (by at most 1.2 eV, or 11% of that one's binding against free atoms). It found 6 forms that the first hadn't, and missed 3. With a denser mesh (and a metal one layer thicker) or a wider sheet, the binding per atom of 12 clusters of four against free atoms moved by at most 0.09 eV (2%). Heaped less flat moved by at most 0.11 eV (10% of its mean size), but for one case whose new search missed the lowest heap, by 2.0 eV.", "doubts": ["Some of these results are doubtful; see the notes after them."], "energies_eV": {"heaped less flat, for the whole cluster (positive if flat is lower)": {"r²SCAN+rVV10": 0.33, "RPBE": 0.01, "PBEsol": 0.33}, "binding per atom, against lone adatoms": {"r²SCAN+rVV10": 0.43, "RPBE": 0.32, "PBEsol": 0.54}, "binding of the last atom, against a lone adatom": {"r²SCAN+rVV10": 0.51, "RPBE": 0.37, "PBEsol": 0.63}, "energy per atom over the bulk metal": {"r²SCAN+rVV10": 1.55, "RPBE": 1.44, "PBEsol": 1.54}, "binding per atom, against free atoms": {"r²SCAN+rVV10": 6.8, "RPBE": 6.21, "PBEsol": 7.6}, "binding against two clusters, of 3 and 2 atoms": {"r²SCAN+rVV10": 1.46, "RPBE": 1.25, "PBEsol": 1.59}}, "agreement_on_the_sign": {"heaped less flat, for the whole cluster (positive if flat is lower)": "too close to tell, as a value is within 0.05 eV of zero", "binding per atom, against lone adatoms": "all 3 methods agree"}, "reacted_over_the_lowest_intact_in_r²SCAN+rVV10_eV": -2.57, "structures_in_r²SCAN+rVV10": {"surface_cell_ang": [[11.1, 0.0], [5.55, 9.62]], "flat": {"shape": "planar", "raised_atoms": 0, "distances_between_neighbours_ang": [2.48, 2.48, 2.53, 2.55, 2.55, 2.65, 2.66], "each_atom's_nearest_in_the_slab_ang": ["Pt 2.60, Pt 2.61, Pt 2.68", "Pt 2.60, Pt 2.60, Pt 2.65", "Pt 2.60, Pt 2.61, Pt 2.68", "Pt 2.51, Pt 2.53, Pt 2.66", "Pt 2.51, Pt 2.53, Pt 2.66"], "heights_over_the_clean_slab's_highest_atom_but_H_ang": [2.07, 1.99, 2.07, 2.01, 2.01], "largest_move_of_a_slab_atom_but_H_ang": 0.21, "bader_charge_e": 2.87, "atoms'_Hirshfeld_moments_muB": [0.3, -0.1, 0.3, 0.0, 0.0], "moment_of_the_cell_muB": 0.2, "work_function_eV": 4.28, "binding_within_the_cluster_lifted_off_and_frozen_eV": 14.74, "binding_of_that_frozen_cluster_to_the_slab_eV": 19.26, "distance_to_its_periodic_image_ang": 6.0, "atoms_from_its_middle_ang": ["W 1.78 -0.44 0.04", "W -0.88 -0.51 -0.04", "W 0.51 1.75 0.04", "W 0.57 -2.60 -0.02", "W -1.97 1.80 -0.02"], "nearest_slab_atoms_ang": ["Pt -0.85 2.83 -2.01", "Pt 2.03 -2.15 -2.01", "Pt -2.40 0.28 -2.00", "Pt -0.96 -2.22 -2.00", "Pt 1.98 2.75 -1.86", "Pt 3.37 0.34 -1.86", "Pt 0.53 0.31 -2.13", "Pt -3.68 2.74 -1.83", "Pt 0.53 -4.55 -1.83"]}, "heaped": {"shape": "three-dimensional", "raised_atoms": 1, "distances_between_neighbours_ang": [2.43, 2.43, 2.5, 2.5, 2.55, 2.55, 2.68, 2.88, 2.95], "each_atom's_nearest_in_the_slab_ang": ["Pt 2.51, Pt 2.52, Pt 2.69", "Pt 2.53, Pt 2.62, Pt 2.75", "Pt 4.05", "Pt 2.53, Pt 2.62, Pt 2.75", "Pt 2.60, Pt 2.60, Pt 2.61"], "heights_over_the_clean_slab's_highest_atom_but_H_ang": [2.0, 2.01, 3.94, 2.01, 2.11], "largest_move_of_a_slab_atom_but_H_ang": 0.31, "bader_charge_e": 2.52, "atoms'_Hirshfeld_moments_muB": [0.0, 0.0, 0.0, 0.0, 0.0], "moment_of_the_cell_muB": 0.0, "work_function_eV": 3.8, "binding_within_the_cluster_lifted_off_and_frozen_eV": 17.43, "binding_of_that_frozen_cluster_to_the_slab_eV": 16.24, "distance_to_its_periodic_image_ang": 7.8, "atoms_from_its_middle_ang": ["W 0.00 -2.08 -0.42", "W 1.48 0.00 -0.40", "W 0.00 0.06 1.53", "W -1.48 0.00 -0.40", "W 0.00 2.02 -0.30"], "nearest_slab_atoms_ang": ["Pt 1.53 -1.89 -2.40", "Pt -1.53 -1.89 -2.40", "Pt 2.93 0.66 -2.37", "Pt -2.93 0.66 -2.37", "Pt 1.43 3.03 -2.22", "Pt -1.44 3.03 -2.22", "Pt 0.00 0.59 -2.49", "Pt 0.00 -4.16 -2.11"]}, "reacted": {"shape": "three-dimensional", "distances_between_neighbours_ang": [2.47, 2.48, 2.53, 2.54, 2.58, 2.74, 2.76], "each_atom's_nearest_in_the_slab_ang": ["Pt 2.52, Pt 2.68", "Pt 2.64, Pt 2.67, Pt 2.67, Pt 2.69, Pt 2.70, Pt 2.77", "Pt 2.58, Pt 2.60, Pt 2.61, Pt 2.63", "Pt 2.59, Pt 2.73", "Pt 2.56, Pt 2.57, Pt 2.58, Pt 2.66"], "heights_over_the_clean_slab's_highest_atom_but_H_ang": [2.07, -0.06, 1.99, 2.13, 2.01], "slab_bonds_parted": {"Pt–Pt": 12}, "largest_move_of_a_slab_atom_but_H_ang": 3.98, "bader_charge_e": 3.63, "atoms'_Hirshfeld_moments_muB": [0.0, 0.0, 0.0, 0.0, 0.1], "moment_of_the_cell_muB": 0.0, "work_function_eV": 4.54, "distance_to_its_periodic_image_ang": 7.4, "atoms_from_its_middle_ang": ["W -0.23 -1.13 0.44", "W -1.74 -0.28 -1.69", "W 1.11 1.28 0.36", "W -1.42 1.03 0.50", "W 2.29 -0.90 0.38"], "nearest_slab_atoms_ang": ["Pt -0.35 -2.76 -1.48", "Pt 3.68 1.23 0.60", "Pt 1.03 -0.27 -1.77", "Pt 2.46 -2.72 -1.44", "Pt -0.38 2.24 -1.54", "Pt 2.51 2.26 -1.61", "Pt -4.37 -0.24 -1.51", "Pt 3.95 -0.29 -1.59", "Pt -1.73 1.31 -3.83", "Pt -3.05 -2.61 -1.57", "Pt -3.12 -1.06 -3.87", "Pt -0.38 -1.07 -3.88", "Pt -3.08 2.12 -1.37"]}}, "lone_adatom": {"binding_against_the_free_atom_eV": {"r²SCAN+rVV10": 6.37, "RPBE": 5.89, "PBEsol": 7.06}, "in_r²SCAN+rVV10": {"each_atom's_nearest_in_the_slab_ang": ["Pt 2.32, Pt 2.32, Pt 2.32"], "heights_over_the_clean_slab's_highest_atom_but_H_ang": [1.55], "largest_move_of_a_slab_atom_but_H_ang": 0.29, "bader_charge_e": 1.11, "atoms'_Hirshfeld_moments_muB": [0.0], "moment_of_the_cell_muB": 0.0, "work_function_eV": 4.9}}, "free_atom's_unpaired_electrons": {"r²SCAN+rVV10": 6.0, "RPBE": 6.0, "PBEsol": 6.0}, "bulk_metal_cohesive_energy_eV": {"r²SCAN+rVV10": 8.35, "RPBE": 7.65, "PBEsol": 9.14}, "clean_slab_in_r²SCAN+rVV10": {"work_function_eV": 5.83}, "other_runs": "Those of the lone adatom, the clean slab and the other references are in this pair's record of two atoms, and each smaller cluster's in its own.", "notes_on_the_results": {"doubts": ["With 5 W a reacted structure lies lower in r²SCAN+rVV10, so the intact ones that the energies use are only metastable.", "The program questioned the state or energy of the lone adatom in r²SCAN+rVV10 (unconfirmed_nonmagnetic_state), the flat cluster of 4 in r²SCAN+rVV10 (unconfirmed_state), the heaped cluster of 4 in r²SCAN+rVV10 (unconfirmed_nonmagnetic_state), the flat cluster in r²SCAN+rVV10 (unconfirmed_state), the heaped cluster in r²SCAN+rVV10 (unconfirmed_nonmagnetic_state) and the clean slab in r²SCAN+rVV10 (unconfirmed_nonmagnetic_state)."]}, "run_times": ["search for a cluster's structures on the learned potential PET-MAD-S v1.6.0 (69 atoms): 287 s on 8 vCPUs (Intel Xeon).", "search for a cluster's structures on the learned potential PET-OMat-S v1.0.0 (69 atoms): 275 s on 8 vCPUs (Intel Xeon).", "r²SCAN+rVV10 points of a first look at a cluster (first steps chosen on PET-MAD-S v1.6.0, corrected to them), in the DFT code, 4 runs (69 atoms): 409 to 781 s each on 8 vCPUs (AMD EPYC, AMD EPYC 9755, Intel Xeon).", "r²SCAN+rVV10 points of a first look at a cluster (first steps chosen on PET-OMat-S v1.0.0, corrected to them), in the DFT code, 6 runs (69 atoms): 251 to 1,158 s each on 8 vCPUs (AMD EPYC, Intel Xeon).", "r²SCAN+rVV10 points that relax a cluster (first steps chosen on PET-MAD-S v1.6.0, corrected to them), in the DFT code, 3 runs (69 atoms): 108 to 404 s each on 8 vCPUs (AMD EPYC, Intel Xeon).", "r²SCAN+rVV10 points that relax a cluster, with the search for lower states (first steps chosen on PET-MAD-S v1.6.0, corrected to them), in the DFT code, 4 runs (69 atoms): 2,987 to 4,297 s each on 16 vCPUs (AMD EPYC 9755, Intel Xeon, Intel Xeon 6975P-C).", "r²SCAN+rVV10 points that relax a cluster, with the search for lower states (first steps chosen on PET-OMat-S v1.0.0, corrected to them), in the DFT code (69 atoms): 4,040 s on 16 vCPUs (Intel Xeon).", "RPBE points that relax a cluster, with the search for lower states (first steps chosen on PET-MAD-S v1.6.0, corrected to them), in the DFT code, 2 runs (69 atoms): 713 to 1,104 s each on 16 vCPUs (Intel Xeon).", "PBEsol points that relax a cluster, with the search for lower states (first steps chosen on PET-MAD-S v1.6.0, corrected to them), in the DFT code, 2 runs (69 atoms): 422 to 565 s each on 16 vCPUs (AMD EPYC, Intel Xeon).", "r²SCAN+rVV10 single points of a cluster lifted off its slab, with the search for lower states, in the DFT code, 2 runs (5 atoms): 1,195 to 1,272 s each on 8 vCPUs (AMD EPYC 9755)."]}